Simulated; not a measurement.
{"formula": "FrGdCdTe3", "space_group": "Cmcm", "property": "effective masses", "method": {"name": "r²SCAN+rVV10 without spin–orbit coupling or phonons, as the bare bands' conductivity masses, averaged over each edge's carriers at 300 K", "program": "The DFT code and BoltzTraP2 26.3.1", "known_error": "We have no test on magnets or on bands as narrow as its electrons', whose masses depend strongly on the functional, and whose real carriers often hop as small polarons."}, "notes": ["A carrier's mass is the harmonic mean over directions.", "The distance to the next band is the least at one k-point, among the states within 0.1 eV of the edge.", "Spin–orbit coupling on its heavy atoms can change the masses markedly.", "The moments are held in their order, which a real crystal may have lost at 300 K. Another order, even of nearly the same energy, can halve or double a heavy mass.", "Values are capped at 50 mₑ. A heavier mass is only rough, and the interpolation's noise can make it far too light.", "The remaining notes are on the crystal's structure and ground state.", "Nearly all the compounds of Fr from which the hull is built are copies of like elements' compounds, so a missing competing phase is likelier than usual.", "The gap in r²SCAN+rVV10 is typically 20 to 30% too narrow, by our tests.", "With spin–orbit coupling a gap in r²SCAN+rVV10 is usually too narrow, so it needn't be nearer the real one than the gap without.", "r²SCAN+rVV10 can choose the wrong magnetic order, or give one to a crystal that really has none."], "caution": "Some of these results are doubtful; see the notes after them.", "structure": {"cell": {"a": 4.527, "b": 17.049, "c": 11.861}, "sites": [["Fr", "4c", 0, 0.2529, 0.25], ["Gd", "4a", 0, 0, 0], ["Cd", "4c", 0, 0.541, 0.25], ["Te", "4c", 0, 0.938, 0.25], ["Te", "8f", 0, 0.3767, 0.5464]], "relaxed_in": "r²SCAN+rVV10", "starting_structure": "a guess, made by putting other elements into another crystal's structure, with its cell estimated from like compounds, by learned potentials and a fit to DFT's volumes"}, "values": {"electron_mass_mₑ": 41, "electron_masses_by_direction_mₑ": {"along c": 22, "along a": 39, "along b": "over 50"}, "electron_density_of_states_mass_mₑ": 24, "effective_density_of_conduction_states_at_300_K_per_cm3": 3e+21, "distance_to_the_next_conduction_band_of_its_spin_eV": 0.0, "hole_mass_mₑ": 0.57, "hole_masses_by_direction_mₑ": {"along a": 0.25, "along c": 1.2, "along b": 2.8}, "hole_density_of_states_mass_mₑ": 0.87, "effective_density_of_valence_states_at_300_K_per_cm3": 2e+19, "distance_to_the_next_valence_band_of_its_spin_eV": 0.02}, "ground_state": {"method": "r²SCAN+rVV10", "program": "dft", "energy_above_hull_meV_per_atom": 0, "magnetic_order": "antiferromagnetic"}, "notes_on_the_results": {"notes": ["Electrons: 22.3 mₑ along c, 38.7 along a and 510 along b, with a harmonic mean of 41.3. Their density-of-states mass, with all bands and valleys, is 24.2 mₑ. Two bands of one spin meet at the edge, to within 5 meV.", "The conduction bottom is probably gadolinium's empty 4f level, as it chiefly was in 161 of the 162 similar crystals with such heavy electrons whose edges we analysed. The electrons' masses then depend strongly on where that level falls, and in one repeat a second code's was nearly three times as heavy.", "The magnetic cell is twice as large as the crystal's primitive cell. That folds the bands, so the next band can be the same one, brought from another wavevector.", "The remaining notes are on the crystal's structure and ground state.", "The ground state's band edges weren't searched for again with spin–orbit coupling, so its gap with that may be too wide."]}, "run_times": {"this_property": ["r²SCAN+rVV10 single point with band energies, 6 runs (24 atoms, 48 k-points, spin-polarised): from 4.8 min (bands at 24 k-points) to 31 min (bands at 260 k-points) on 16 vCPUs (Intel Xeon), summing to 1.8 h.", "BoltzTraP2, band interpolation and Boltzmann transport (24 atoms, 42 bands, 677 irreducible k-points): 17 s on 4 vCPUs (AMD EPYC).", "Together these used 29 vCPU-hours."]}}